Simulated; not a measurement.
{"series": "Adsorption of the chlorosilanes on a free monolayer of MoS₂, with one top S in 16 missing, beyond DFT", "what_changes": "the number of Cl", "about": "These values are gathered from the members' own records, and the series may have further members that aren't given here. A pair of members is compared in the methods that have both. The methods disagree on it if two put it in opposite orders, each by more than any stated margin, and it's otherwise too close to tell if one is within that margin. Signs are counted likewise. A percentage is null where the mean size is within the margin. Agreement between methods doesn't show that they're right.", "quantities": [{"quantity": "adsorption energy, in eV", "methods_and_checks": ["Plane-wave PAW DFT, with one adsorbate in a periodic slab's cell. A learned potential proposed the poses, r²SCAN+rVV10 relaxed the best, and the other functionals took its lowest structure, which they relaxed again on metals and left as it was elsewhere, so another form may be lower in them. Each value is for the lowest structure found in which the adsorbate stays whole, counted from the clean slab and the free adsorbate, and is negative for binding. A member that reacted in every start, or in effect in its lowest structure, is missing. Reactions weren't searched for and no barrier was calculated, so a member with no remark on a lower product may be only metastable too. Members can also differ in their cell, as each one's coverage shows, and unlike surfaces in their slab's thickness and in how fully they're ended. The methods beyond DFT are single points on r²SCAN+rVV10's structures. The RPA takes the whole slab and PBEsol's orbitals, and rSE adds renormalised single excitations. A CCSD(T)-corrected value is RPA+rSE's on the slab, or failing that r²SCAN+rVV10's, plus CCSD(T)'s difference from it on a capped cluster."], "members": [{"member": "SiH4", "note": "0.7 per nm²; no bond to the surface; in r²SCAN+rVV10 its class is unchecked against measurements; in RPA+rSE its class is unchecked against measurements", "RPA+rSE": -0.18, "RPA": -0.14, "r²SCAN+rVV10": -0.18, "rev-vdW-DF2": -0.19, "RPBE-D3": -0.21, "HSE06-D3": -0.3, "ωB97M-V": -0.23}, {"member": "SiCl4", "note": "0.7 per nm²; no bond to the surface; in r²SCAN+rVV10 its class is unchecked against measurements; in RPA+rSE its class is unchecked against measurements", "RPA+rSE": -0.41, "RPA": -0.37, "r²SCAN+rVV10": -0.43, "rev-vdW-DF2": -0.41, "RPBE-D3": -0.48, "HSE06-D3": -0.68, "ωB97M-V": -0.54}], "agreement": {"margin": 0.05, "all methods": {"on_each_member's_sign": {"agree": 2, "disagree": 0}, "on_each_pair's_order": {"agree": 1, "disagree": 0}}, "RPA against RPA+rSE": {"on_each_member's_sign": {"agree": 2, "disagree": 0}, "on_each_pair's_order": {"agree": 1, "disagree": 0}, "mean_difference": 0.04, "mean_absolute_difference_as_percent_of_the_mean_size": 13.6, "mean_absolute_difference_in_changes_between_members_as_percent_of_their_mean_size": 0.0}, "r²SCAN+rVV10 against RPA+rSE": {"on_each_member's_sign": {"agree": 2, "disagree": 0}, "on_each_pair's_order": {"agree": 1, "disagree": 0}, "mean_difference": -0.01, "mean_absolute_difference_as_percent_of_the_mean_size": 3.4, "mean_absolute_difference_in_changes_between_members_as_percent_of_their_mean_size": 8.7}, "rev-vdW-DF2 against RPA+rSE": {"on_each_member's_sign": {"agree": 2, "disagree": 0}, "on_each_pair's_order": {"agree": 1, "disagree": 0}, "mean_difference": -0.005, "mean_absolute_difference_as_percent_of_the_mean_size": 1.7, "mean_absolute_difference_in_changes_between_members_as_percent_of_their_mean_size": 4.3}, "RPBE-D3 against RPA+rSE": {"on_each_member's_sign": {"agree": 2, "disagree": 0}, "on_each_pair's_order": {"agree": 1, "disagree": 0}, "mean_difference": -0.05, "mean_absolute_difference_as_percent_of_the_mean_size": 16.9, "mean_absolute_difference_in_changes_between_members_as_percent_of_their_mean_size": 17.4}, "HSE06-D3 against RPA+rSE": {"on_each_member's_sign": {"agree": 2, "disagree": 0}, "on_each_pair's_order": {"agree": 1, "disagree": 0}, "mean_difference": -0.195, "mean_absolute_difference_as_percent_of_the_mean_size": 66.1, "mean_absolute_difference_in_changes_between_members_as_percent_of_their_mean_size": 65.2}, "ωB97M-V against RPA+rSE": {"on_each_member's_sign": {"agree": 2, "disagree": 0}, "on_each_pair's_order": {"agree": 1, "disagree": 0}, "mean_difference": -0.09, "mean_absolute_difference_as_percent_of_the_mean_size": 30.5, "mean_absolute_difference_in_changes_between_members_as_percent_of_their_mean_size": 34.8}}}]}